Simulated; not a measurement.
{"formula": "Ba3Sc2Ge4O14", "space_group": "C2", "property": "surface energy and band edges", "of": {"face": "(1 1 -1)", "terminations": ["O (out of BaO), with BaGeO at 0.49 Å beneath it as cut", "O, with Ba (out of BaO) at 0.18 Å and O at 0.80 Å beneath it as cut"]}, "method": {"name": "r²SCAN on a slab, with HSE06 for the band edges that are marked so", "program": "dft", "known_error": "We haven't tested such a face's values against measurement."}, "notes": ["The cut parts groups that share a corner in the crystal, and leaves the bridging O on only one of them. Such a face may bond again in a way that wasn't found, and lie much lower.", "The cut isn't flat, but goes round some atoms.", "The cut breaks 10.3 Ba–O (2.71 to 2.94 Å), 2.6 Ge–O (1.74 to 1.81 Å) and 2.6 Sc–O (1.99 to 2.23 Å) bonds per nm², besides 1.3 Ba–O (3.38 Å) contacts, for the two new faces together.", "The slab's two sides differ, so its energy and stress are their means, and any pair of numbers is in the order of the terminations.", "The slab is bare and stoichiometric. A learned potential (PET-OMat) chose its cut and starting positions, from which r²SCAN relaxed it, with its middle held. A reconstruction may have been missed.", "The remaining notes are on the crystal's structure and ground state.", "The gap in r²SCAN is typically 20 to 30% too narrow, by our tests."], "caution": "Some of these results are doubtful; see the notes after them.", "values": {"mean_surface_energy_J_per_m2": 0.91, "ionisation_energy_eV": null, "electron_affinity_eV": null, "mean_tensile_surface_stress_averaged_over_directions_N_per_m": 0.3, "outer_atoms_move_out_from_slab_middle_A": [{"O": 0.09}, {"O": 0.05}]}, "structure": {"cell": {"a": 15.1, "b": 8.331, "c": 5.438, "beta": 91.66}, "sites": [["Ba", "2a", 0, 0, 0], ["Ba", "4c", 0.209, 0.6665, 0.9862], ["Sc", "2a", 0, 0.4537, 0], ["Sc", "2b", 0, 0.6641, 0.5], ["Ge", "4c", 0.1258, 0.3338, 0.4705], ["Ge", "4c", 0.1683, 0.9588, 0.5112], ["O", "4c", 0.0612, 0.2683, 0.224], ["O", "4c", 0.0673, 0.6162, 0.199], ["O", "4c", 0.0881, 0.8417, 0.6478], ["O", "4c", 0.0917, 0.4733, 0.687], ["O", "4c", 0.1575, 0.156, 0.6421], ["O", "4c", 0.1746, 0.9543, 0.1981], ["O", "4c", 0.2288, 0.3985, 0.3406]], "relaxed_in": "r²SCAN", "starting_structure": "a guess, made by putting other elements into another crystal's structure, and relaxing or resizing it with learned potentials", "slab": {"atoms": 115, "thickness_A": 21.9, "surface_cell": {"a": 8.62, "b": 9.95, "gamma": 65.3}}}, "ground_state": {"method": "r²SCAN", "program": "dft", "energy_above_hull_meV_per_atom": 1, "magnetic_order": "none"}, "notes_on_the_results": {"notes": ["Once relaxed, the slab seems to have an electric field inside, which tilts its levels from one face to the other. So its levels are unreliable, and aren't given as values.", "Relaxing forms new Ge–O bonds of 1.74 Å in place of severed ones.", "It moves O atoms by up to 1.3 Å, so the values are of a face that has rearranged, and may no longer end as it was cut."]}, "run_times": {"this_property": ["The learned potential PET-OMat, first guess at the structure, which DFT may not use (23 atoms): 9 s on 4 vCPUs (Intel Xeon).", "The learned potential PET-OMat, screening and relaxations of candidate slabs, 5 runs (at most 128 atoms): from 1.9 min (1 face) to 14 min (14 faces) on 16 vCPUs (AMD EPYC), summing to 27 min.", "r²SCAN single point, 15 runs: from 11 s (69 atoms, 4 k-points, cell with vacuum) to 12 min (69 atoms, 49 k-points, cell with vacuum) on 16 vCPUs, summing to 43 min.", "r²SCAN single point, 5 runs (23 atoms): from 29 s (45 k-points) to 40 s (48 k-points) on 4 vCPUs (Intel Xeon), summing to 2.9 min.", "r²SCAN relaxation in a fixed cell, 4 runs (cell with vacuum): from 29 s (46 atoms, 6 k-points, 6 steps) to 3.2 min (69 atoms, 6 k-points, 11 steps) on 16 vCPUs, summing to 6.0 min.", "r²SCAN single point with band energies, 2 runs (cell with vacuum): 58 s (69 atoms, 12 k-points, bands at 22 k-points) and 2.0 min (115 atoms, 9 k-points, bands at 17 k-points) on 16 vCPUs (AMD EPYC).", "r²SCAN single point with band energies, 2 runs (23 atoms, bands at 1 k-point): 18 s (18 k-points) and 25 s (30 k-points) on 4 vCPUs (Intel Xeon).", "HSE06 single point with band energies (23 atoms, 18 k-points, bands at 1 k-point): 24 s on 16 vCPUs (Intel Xeon).", "HSE06 single point (69 atoms, 4 k-points, cell with vacuum): 83 s on 16 vCPUs (AMD EPYC).", "Together these used 22 vCPU-hours.", "These runs were for 5 cuts of its faces together."]}}